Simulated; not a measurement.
{"formula": "AlPS4", "space_group": "P2_1/c", "property": "Bader charges", "method": {"name": "r²SCAN+rVV10, with Bader's analysis of the density", "program": "our DFT code", "known_error": "In our tests on over 100 crystals, our DFT code's and VASP's mean charges of an element differed by 0.01 e in the median, and by about 0.3 e at most, in perchlorates, where our DFT code's match a calculation with all the electrons."}, "notes": ["A Bader charge is not an oxidation state: in a salt it's usually smaller, and in an alloy it also counts how the atoms share the space.", "Our own script averages the atoms' charges, and gives any maximum of the density on a bond between two like atoms of a non-metal or metalloid to those atoms.", "The remaining notes are on the crystal's structure and ground state.", "The gap in r²SCAN+rVV10 is typically 20 to 30% too narrow, by our tests."], "values": {"mean_charges_e": {"Al": 2.34, "P": 1.49, "S": -0.96}, "mean_basin_volumes_Å3": {"Al": 5.3, "P": 10.4, "S": 30.8}}, "structure": {"cell": {"a": 8.266, "b": 7.828, "c": 11.798, "beta": 133.36}, "sites": [["Al", "4e", 0.12, 0.032, 0.3854], ["P", "4e", 0.1389, 0.24, 0.6504], ["S", "4e", 0.2009, 0.7321, 0.9916], ["S", "4e", 0.2423, 0.2319, 0.0352], ["S", "4e", 0.2498, 0.0187, 0.7778], ["S", "4e", 0.2755, 0.0424, 0.2855]], "relaxed_in": "r²SCAN+rVV10", "starting_structure": "a guess, made by putting other elements into another crystal's structure, and relaxing or resizing it with learned potentials"}, "ground_state": {"method": "r²SCAN+rVV10", "program": "our DFT code", "energy_above_hull_meV_per_atom": 0, "magnetic_order": "none"}, "run_times": {"this_property": ["Our DFT code, r²SCAN+rVV10 single point with Bader charges (24 atoms, 90 k-points): 20 s on 16 vCPUs (AMD EPYC)."]}}